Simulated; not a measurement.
{"material": "P6/mmm LaCu₂(0001) on I-42d AgAlTe₂(101)", "family": "metals on semiconductors and insulators", "design": {"substrate": "AgAlTe2", "film": "LaCu2", "fit": 1}, "method": "One abrupt interface between two stoichiometric slabs in vacuum, at 0 K, with the film strained to the substrate. Indices are on the axes of each space group's standard setting. Each crystal was relaxed beforehand in r²SCAN+rVV10 in VASP. The learned potential PET-MAD ranked its faces and endings, and with D3 chose the arrangement, and but for magnetic metals and some other magnets set the film's thinning and inner displacements and each slab's far face, which DFT holds as they are. r²SCAN+rVV10 in our DFT code (PAW, 480 eV, dipole correction) relaxed up to 6 Å on each side of the interface, and the same atoms of each slab alone, for up to three pairs of endings. The values are those of the pair with the highest work of separation less the cost of its two cuts, which is the potential's less what the bare slabs gain in DFT. Band edges are those of the unstrained bulk crystals in HSE06, plus any spin–orbit shift from r²SCAN in VASP, lined up by the atoms' potentials in each slab's middle, and followed to the interface along any field there.", "check_against_measurements": {"summary": "The barriers were compared with published measurements on 249 pairs, whatever face was measured and with a pair's two barriers related by its measured gap, and were 0.45 eV off for electrons and 0.53 for holes (root mean square), with the largest misses on wide gaps. Their differences between two substrates under one metal beat predicting none, though for electrons only narrowly without the gaps of over 5 eV, but those between two metals on one substrate didn't: they were 0.44 eV off against 0.38, though 70% of those measured at 0.2 eV or more had the right sign. The works were compared with those of 62 pairs, mostly from liquid drops on ceramics or glass and then raised by 28% (the median by which the solid metals' calculated surface energies exceed their liquids' measured surface tensions), and were 0.76 J/m² too high on average, most of all on nitrides, SiC and diamond, and their differences were worse than predicting none (1.04 against 0.54 J/m²). The dipole is unchecked. Where two metals' barriers were calculated to differ by 0.65 eV or more, the measured difference was typically a third of that, so a ranking of metals is the calculation's, and may not hold in real contacts. The 25 electron barriers that were calculated at 0.6 eV or less, with 1.5 eV or more for holes, were 0.5 eV too low on average. About a fifth of the library was added after this comparison: most of its magnets, ordered alloys and semimetals, every crystal of over 24 atoms, and those with Pr, Nd or a noble gas. Eleven electron barriers with those metals, seven of them Cr's, were then 0.77 eV off, or 0.43 without Cr on BN, which was 2.2 eV too low. Three more were stopped unfinished.", "properties": {"electron barrier": {"bar": "missed, with an error in a change of substrate of 0.63 eV, against a bar of 0.40 and 1.31 for predicting no change", "least_change_taken_as_resolved": "0.65 eV"}, "hole barrier": {"bar": "missed, with an error in a change of substrate of 0.80 eV, against a bar of 0.40 and 1.71 for predicting no change", "least_change_taken_as_resolved": "0.8 eV"}}, "failed": {"a barrier's change between two metals on one substrate": "an error of 0.44 eV, against a bar of 0.40 and 0.38 for predicting no change", "work of separation": "an error in a change of 1.04 J/m², against a bar of 0.45 and 0.54 for predicting no change"}}, "known_limit": "Against measurements of liquid metals on crystals with a gap, this method's works of separation did worse than predicting no change. They are those of ideal, clean faces, and can be many times the measured ones, above all on diamond, SiC and nitrides. Our DFT code often warns that a k-mesh, which is shifted off Γ, lacks the crystal's symmetry. For 107 bulk crystals with that warning, the HSE06 gaps were within 0.1 eV of VASP's. Its effect on the slabs is untested.", "warnings": ["Nothing tests how far the two crystals would react in time, or whether this interface could be grown. Other faces, endings or oxygen contents can give very different values."], "caution": "Some of these results are doubtful; see the notes after them.", "substrate": {"formula": "AgAlTe2", "space_group": "I-42d", "lattice_lengths_A": [6.338, 6.338, 12.03], "face": "(101)", "cells_in_the_ending": 1, "outer_planes_before_relaxing": "Ag, Te at 0.7 Å, Ag at 1.4 Å, Te at 2.2 Å", "on_the_relaxed_bare_face": "each element's outermost atom lies at a depth of 0.0 Å for Te, 0.7 Å for Ag and 2.3 Å for Al", "hse06_gap_eV": 1.96, "r2scan_rvv10_gap_without_spin_orbit_coupling_eV": 1.71, "spin_orbit_coupling_included": true, "bare_ionisation_energy_eV": 5.44, "bare_electron_affinity_eV": 3.48}, "film": {"formula": "LaCu2", "space_group": "P6/mmm", "lattice_lengths_A": [4.283, 4.283, 3.848], "face": "(0001)", "cells_in_the_ending": 1, "outer_planes_before_relaxing": "La, Cu₂ at 1.9 Å", "on_the_relaxed_bare_face": "each element's outermost atom lies at a depth of 0.0 Å for La and 1.6 Å for Cu", "note": "The lattice lengths are the unstrained crystal's, and the bare levels the strained film's.", "bare_work_function_eV": 2.74}, "fit": "8 cells of LaCu₂(0001) on 3 of AgAlTe₂(101), with [1-100] along [11-1], in 129.3 Å² and 168 atoms; the film is strained by +2.4% and −0.7% in the plane and −1.2% along its normal", "values": {"electron_barrier_eV": 0.71, "hole_barrier_eV": 1.25, "work_of_separation_J_per_m2": 1.4, "shortest_distance_across_A": 3.13, "interface_dipole_eV": -1.45}, "standard_errors": {"electron_barrier_eV": 0.18, "hole_barrier_eV": 0.18, "interface_dipole_eV": 0.62, "shortest_distance_across_A": 0.28}, "definitions": {"electron_barrier_eV": "The substrate's conduction edge less the Fermi level.", "hole_barrier_eV": "The Fermi level less the substrate's valence edge.", "work_of_separation_J_per_m2": "The energy to part the interface into two relaxed slabs, with the film still strained.", "shortest_distance_across_A": "The shortest distance between an atom of the substrate and one of the film.", "interface_dipole_eV": "How far joining raises the film's levels against the substrate's, from where a common vacuum level puts them.", "standard_errors": "Rough allowances for tied endings, a field in a slab, charge in r²SCAN's bands or a semimetal's gap on the k-mesh. They aren't statistical, and leave out the method's own error."}, "search": ["the learned potential PET-MAD, with D3's dispersion, relaxed 32 placings of 4 pairs of endings, and has a work of separation of 1.49 J/m² for this one", "AgAlTe₂ ends, before relaxing and in one cell of its face, in Ag, Te at 0.7 Å, Ag at 1.4 Å, Te at 2.2 Å", "LaCu₂ ends, before relaxing and in one cell of its face, in La, Cu₂ at 1.9 Å"], "other_endings": ["in the same DFT with AgAlTe₂ ending in Te, Al at 0.6 Å, Te at 1.3 Å, Al at 2.0 Å, which ranks 0.00 J/m² behind: electron barrier 0.75 eV, hole barrier 1.21 eV, dipole −1.59 eV and work of separation 1.40 J/m², with a bare ionisation energy of 5.55 eV for AgAlTe₂ and La–Al nearest across (its joined cell's furthest atom, of Al, moved 1.49 Å; less sure, for a rearranged joined cell)", "in the same DFT with LaCu₂ ending in Cu₂, La at 1.9 Å, which ranks 0.01 J/m² behind: electron barrier 1.06 eV, hole barrier 0.90 eV, dipole −0.20 eV and work of separation 1.39 J/m², with a bare work function of 4.34 eV for LaCu₂ and Cu–Te nearest across (its joined cell's furthest atom, of Ag, moved 1.97 Å; less sure, for a rearranged joined cell, a rearranged bare slab and the start of a reaction or of mixing)", "another pair of endings ties with the first, in this ranking or in the potential's alone, so its values could have come first"], "bonding": "shortest distance across 3.13 Å (La–Ag, the film's atom first); contacts within 1.17 times their covalent radii and 0.7 Å of both atoms' shortest: La–Ag 13.9 per nm² at 3.13–3.69 Å, La–Te 7.7 per nm² at 3.18–3.65 Å", "structure": {"cell_A": [[-3.169, 6.799, 0.0], [-15.844, -6.799, 0.0], [0.0, 0.0, 46.08]], "symbols": "Te Al Te Al Te Ag Te Ag Te Al Te Al Te Ag Te Ag Te Al Te Al Te Ag Te Ag Te Al Te Al Te Ag Te Ag Te Al Te Al Te Ag Te Ag Te Al Te Al Te Ag Te Ag Te Al Te Al Te Ag Te Ag Te Al Te Al Te Ag Te Ag Te Al Te Al Te Ag Te Ag Te Al Te Al Te Ag Te Ag Te Al Te Al Te Ag Te Ag Te Al Te Al Te Ag Te Ag Cu Cu La Cu Cu La Cu Cu La Cu Cu La Cu Cu La Cu Cu La Cu Cu La Cu Cu La Cu Cu La Cu Cu La Cu Cu La Cu Cu La Cu Cu La Cu Cu La Cu Cu La Cu Cu La Cu Cu La Cu Cu La Cu Cu La Cu Cu La Cu Cu La Cu Cu La Cu Cu La Cu Cu La", "substrate_atoms": 96, "positions_from_the_learned_potential_A": [[-11.02, 1.18, 7.04], [-9.92, 3.09, 8.29], [-4.7, 5.38, 7.99], [-6.33, 0.51, 8.91], [-7.79, 2.64, 9.64], [-6.19, 4.86, 10.29], [-11.24, -0.02, 11.06], [-9.53, 2.06, 11.74], [-4.75, 4.2, 12.58], [-6.34, -0.59, 13.17], [-7.79, 1.48, 13.87], [-6.34, 3.55, 14.57], [-4.75, -1.24, 15.16], [-9.51, 0.89, 15.97], [-11.22, 2.96, 16.67], [-6.34, -1.77, 17.38], [-7.92, 0.36, 18.19], [-6.34, 2.37, 18.78], [-7.79, 4.44, 19.48], [-3.17, -0.29, 20.18], [-11.09, 1.72, 20.77], [-9.51, 3.84, 21.58], [-4.88, 5.91, 22.28], [-6.34, 1.18, 22.98], [-7.89, 3.33, 23.76], [-6.27, 5.29, 24.44], [-11.09, 0.55, 25.11], [-9.64, 2.7, 25.58], [-4.78, 4.5, 26.57], [-12.7, -0.21, 27.6], [-8.48, 1.92, 27.77], [-5.09, -0.73, 27.73], [-4.68, 1.18, 7.04], [-3.58, 3.09, 8.29], [-14.21, -1.42, 7.99], [-15.84, -6.29, 8.91], [-1.45, 2.64, 9.64], [-15.7, -1.94, 10.29], [-4.9, -0.02, 11.06], [-3.19, 2.06, 11.74], [-14.26, -2.6, 12.58], [-3.17, 6.21, 13.17], [-1.46, 1.48, 13.87], [-15.84, -3.25, 14.57], [-17.43, -1.24, 15.16], [-3.17, 0.89, 15.97], [-4.88, 2.96, 16.67], [-3.17, 5.03, 17.38], [-1.58, 0.36, 18.19], [-15.84, -4.43, 18.78], [-17.3, -2.36, 19.48], [-15.84, -0.29, 20.18], [-4.75, 1.72, 20.77], [-3.17, 3.84, 21.58], [-14.39, -0.89, 22.28], [-15.84, -5.61, 22.98], [-17.39, -3.44, 23.76], [-15.79, -1.46, 24.4], [-4.63, 0.53, 25.1], [-3.1, 2.6, 25.71], [-14.28, -2.23, 26.48], [-5.59, 2.01, 27.83], [-1.59, 1.7, 27.66], [-16.83, -2.18, 27.91], [-14.19, -5.62, 7.04], [-13.09, -3.71, 8.29], [-7.87, -1.42, 7.99], [-12.67, 0.51, 8.91], [-10.96, -4.16, 9.64], [-9.36, -1.94, 10.29], [-17.58, -0.02, 11.06], [-12.7, -4.74, 11.74], [-7.92, -2.6, 12.58], [-12.68, -0.59, 13.17], [-14.13, 1.48, 13.87], [-9.51, -3.25, 14.57], [-11.09, -1.24, 15.16], [-15.84, 0.89, 15.97], [-14.39, -3.84, 16.67], [-12.68, -1.77, 17.38], [-14.26, 0.36, 18.19], [-12.68, 2.37, 18.78], [-10.96, -2.36, 19.48], [-9.51, -0.29, 20.18], [-14.26, -5.08, 20.77], [-12.68, -2.95, 21.58], [-8.05, -0.89, 22.28], [-12.68, 1.18, 22.98], [-11.0, -3.39, 23.72], [-9.46, -1.39, 24.42], [-17.23, 0.64, 25.05], [-12.55, -4.1, 25.66], [-7.8, -1.98, 26.44], [-17.96, 0.28, 27.73], [-11.0, -4.59, 27.71], [-10.06, -0.6, 27.85], [-5.12, -0.93, 39.04], [-9.76, 3.87, 39.04], [-7.24, 3.59, 37.33], [-5.13, -0.94, 35.43], [-9.77, 3.87, 35.43], [-7.28, 3.56, 33.62], [-5.18, -0.93, 31.87], [-9.81, 3.88, 31.61], [-7.24, 3.77, 29.99], [-9.08, -2.63, 39.04], [-13.72, 2.17, 39.04], [-11.2, 1.89, 37.33], [-9.09, -2.64, 35.43], [-13.73, 2.17, 35.43], [-11.22, 1.88, 33.5], [-9.1, -2.61, 31.56], [-13.72, 2.18, 31.64], [-11.26, 1.94, 29.66], [-8.68, 1.62, 39.04], [-10.16, -0.38, 39.04], [-7.64, -0.66, 37.33], [-8.69, 1.61, 35.43], [-10.16, -0.38, 35.43], [-7.7, -0.66, 33.55], [-8.71, 1.65, 31.61], [-10.15, -0.33, 31.52], [-7.53, -0.59, 29.76], [-13.04, -4.33, 39.04], [-17.68, 0.47, 39.04], [-15.16, 0.19, 37.33], [-13.05, -4.34, 35.43], [-17.69, 0.47, 35.43], [-15.15, 0.18, 33.56], [-13.03, -4.38, 31.73], [-17.68, 0.41, 31.71], [-15.29, 0.05, 29.83], [-12.64, -0.08, 39.04], [-14.12, -2.08, 39.04], [-11.6, -2.36, 37.33], [-12.65, -0.09, 35.43], [-14.12, -2.08, 35.43], [-11.58, -2.34, 33.57], [-12.66, -0.05, 31.58], [-14.11, -2.08, 31.72], [-11.67, -2.36, 29.94], [-1.16, 0.77, 39.04], [-5.8, 5.57, 39.04], [-3.28, 5.29, 37.33], [-1.17, 0.76, 35.43], [-5.8, 5.57, 35.43], [-3.26, 5.28, 33.61], [-1.13, 0.73, 31.78], [-5.79, 5.57, 31.87], [-3.4, 5.19, 29.91], [-16.61, -1.78, 39.04], [-2.23, 3.02, 39.04], [-15.56, -4.06, 37.33], [-16.61, -1.79, 35.43], [-2.24, 3.02, 35.43], [-15.54, -4.07, 33.61], [-16.62, -1.85, 31.69], [-2.23, 2.99, 31.76], [-15.49, -4.14, 29.99], [-4.72, 3.32, 39.04], [-6.19, 1.32, 39.04], [-3.68, 1.04, 37.33], [-4.73, 3.31, 35.43], [-6.2, 1.32, 35.43], [-3.7, 1.04, 33.65], [-4.73, 3.3, 31.78], [-6.25, 1.34, 31.72], [-3.65, 0.98, 30.1]], "relaxed_positions_A": [[-11.02, 1.18, 7.04], [-9.92, 3.09, 8.29], [-4.7, 5.38, 7.99], [-6.33, 0.51, 8.91], [-7.79, 2.64, 9.64], [-6.19, 4.86, 10.29], [-11.24, -0.02, 11.06], [-9.53, 2.06, 11.74], [-4.75, 4.2, 12.58], [-6.34, -0.59, 13.17], [-7.79, 1.48, 13.87], [-6.34, 3.55, 14.57], [-4.75, -1.24, 15.16], [-9.51, 0.89, 15.97], [-11.22, 2.96, 16.67], [-6.34, -1.77, 17.38], [-7.92, 0.36, 18.19], [-6.34, 2.37, 18.78], [-7.79, 4.44, 19.48], [-3.17, -0.29, 20.18], [-11.09, 1.72, 20.77], [-9.51, 3.84, 21.58], [-4.88, 5.91, 22.28], [-6.34, 1.18, 22.98], [-7.88, 3.33, 23.75], [-6.28, 5.3, 24.46], [-11.09, 0.57, 25.1], [-9.64, 2.71, 25.58], [-4.8, 4.48, 26.58], [-12.69, -0.24, 27.58], [-8.48, 1.92, 27.73], [-5.01, -0.77, 27.8], [-4.68, 1.18, 7.04], [-3.58, 3.09, 8.29], [-14.21, -1.42, 7.99], [-15.84, -6.29, 8.91], [-1.45, 2.64, 9.64], [-15.7, -1.94, 10.29], [-4.9, -0.02, 11.06], [-3.19, 2.06, 11.74], [-14.26, -2.6, 12.58], [-3.17, 6.21, 13.17], [-1.46, 1.48, 13.87], [-15.84, -3.25, 14.57], [-17.43, -1.24, 15.16], [-3.17, 0.89, 15.97], [-4.88, 2.96, 16.67], [-3.17, 5.03, 17.38], [-1.58, 0.36, 18.19], [-15.84, -4.43, 18.78], [-17.3, -2.36, 19.48], [-15.84, -0.29, 20.18], [-4.75, 1.72, 20.77], [-3.17, 3.84, 21.58], [-14.39, -0.89, 22.28], [-15.84, -5.61, 22.98], [-17.41, -3.45, 23.77], [-15.8, -1.48, 24.42], [-4.65, 0.53, 25.1], [-3.13, 2.58, 25.74], [-14.27, -2.26, 26.48], [-5.61, 1.98, 27.89], [-1.62, 1.71, 27.67], [-16.81, -2.16, 27.95], [-14.19, -5.62, 7.04], [-13.09, -3.71, 8.29], [-7.87, -1.42, 7.99], [-12.67, 0.51, 8.91], [-10.96, -4.16, 9.64], [-9.36, -1.94, 10.29], [-17.58, -0.02, 11.06], [-12.7, -4.74, 11.74], [-7.92, -2.6, 12.58], [-12.68, -0.59, 13.17], [-14.13, 1.48, 13.87], [-9.51, -3.25, 14.57], [-11.09, -1.24, 15.16], [-15.84, 0.89, 15.97], [-14.39, -3.84, 16.67], [-12.68, -1.77, 17.38], [-14.26, 0.36, 18.19], [-12.68, 2.37, 18.78], [-10.96, -2.36, 19.48], [-9.51, -0.29, 20.18], [-14.26, -5.08, 20.77], [-12.68, -2.95, 21.58], [-8.05, -0.89, 22.28], [-12.68, 1.18, 22.98], [-11.01, -3.4, 23.71], [-9.47, -1.39, 24.43], [-17.23, 0.62, 25.06], [-12.53, -4.14, 25.68], [-7.8, -1.96, 26.4], [-17.86, 0.37, 27.82], [-10.91, -4.55, 27.68], [-10.06, -0.68, 27.91], [-5.12, -0.92, 39.13], [-9.76, 3.88, 39.13], [-7.24, 3.6, 37.42], [-5.13, -0.93, 35.52], [-9.77, 3.88, 35.52], [-7.27, 3.59, 33.7], [-5.18, -0.92, 31.85], [-9.82, 3.88, 31.64], [-7.25, 3.76, 30.02], [-9.08, -2.62, 39.13], [-13.72, 2.18, 39.13], [-11.2, 1.9, 37.42], [-9.09, -2.63, 35.52], [-13.73, 2.18, 35.52], [-11.21, 1.87, 33.56], [-9.1, -2.62, 31.59], [-13.71, 2.17, 31.7], [-11.22, 1.89, 29.65], [-8.68, 1.63, 39.13], [-10.16, -0.37, 39.13], [-7.64, -0.65, 37.42], [-8.69, 1.62, 35.52], [-10.16, -0.37, 35.52], [-7.69, -0.66, 33.61], [-8.71, 1.65, 31.66], [-10.14, -0.34, 31.55], [-7.53, -0.55, 29.76], [-13.04, -4.32, 39.13], [-17.68, 0.48, 39.13], [-15.16, 0.2, 37.42], [-13.05, -4.33, 35.52], [-17.69, 0.48, 35.52], [-15.18, 0.19, 33.62], [-13.04, -4.4, 31.79], [-17.69, 0.39, 31.67], [-15.27, 0.05, 29.79], [-12.64, -0.07, 39.13], [-14.12, -2.07, 39.13], [-11.6, -2.35, 37.42], [-12.65, -0.08, 35.52], [-14.12, -2.07, 35.52], [-11.59, -2.33, 33.67], [-12.67, -0.05, 31.63], [-14.12, -2.08, 31.77], [-11.68, -2.39, 30.0], [-1.16, 0.78, 39.13], [-5.8, 5.58, 39.13], [-3.28, 5.3, 37.42], [-1.17, 0.77, 35.52], [-5.8, 5.58, 35.52], [-3.25, 5.29, 33.65], [-1.12, 0.75, 31.81], [-5.79, 5.57, 31.88], [-3.41, 5.19, 29.85], [-16.6, -1.77, 39.13], [-2.23, 3.03, 39.13], [-15.56, -4.05, 37.42], [-16.61, -1.78, 35.52], [-2.24, 3.03, 35.52], [-15.55, -4.04, 33.68], [-16.63, -1.84, 31.66], [-2.23, 3.0, 31.8], [-15.48, -4.12, 30.0], [-4.72, 3.33, 39.13], [-6.19, 1.33, 39.13], [-3.68, 1.05, 37.42], [-4.73, 3.32, 35.52], [-6.2, 1.33, 35.52], [-3.7, 1.06, 33.73], [-4.72, 3.31, 31.81], [-6.24, 1.36, 31.75], [-3.62, 0.98, 30.12]], "largest_force_eV_per_A": 0.027}, "notes_on_the_results": {"warnings": ["The joined cell has rearranged, moving an atom of Ag in AgAlTe₂ by 2.8 Å, and another search could end elsewhere.", "Alone, the slab of AgAlTe₂ has rearranged, moving an atom of Ag by 1.3 Å. Its bare levels are that slab's, and the work is measured against it."]}, "run_times": ["structure search with the learned potential PET-MAD and D3 (168 atoms): 339 s on 16 vCPUs (AMD EPYC).", "r²SCAN+rVV10 potentials and edges of a bulk crystal in our DFT code (8 atoms): 5 s on 16 vCPUs (AMD EPYC).", "HSE06 band edges of a bulk crystal in our DFT code (8 atoms): 17 s on 16 vCPUs (AMD EPYC).", "r²SCAN+rVV10 relaxation of a slab in our DFT code, 3 runs (72 to 168 atoms): 386 to 5,651 s each on 16 vCPUs (Intel Xeon).", "r²SCAN+rVV10 single point of a slab in our DFT code (168 atoms): 1,585 s on 60 vCPUs (Intel Xeon).", "r²SCAN+rVV10 relaxation of a slab in our DFT code, 4 runs (96 to 168 atoms): 82 to 1,049 s each on 16 vCPUs (AMD EPYC, Intel Xeon).", "r²SCAN+rVV10 single point of a slab in our DFT code, 4 runs (96 to 168 atoms): 163 to 552 s each on 16 vCPUs (Intel Xeon).", "r²SCAN+rVV10 single point of a slab in our DFT code, 2 runs (72 atoms): 445 to 446 s each on 16 vCPUs (Intel Xeon)."]}